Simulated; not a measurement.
{"formula": "La5Ir2Cu", "space_group": "I4/mcm", "property": "Bader charges", "method": {"name": "r²SCAN, with Bader's analysis of the density", "program": "our DFT code", "known_error": "In our tests on over 100 crystals, our DFT code's and VASP's mean charges of an element differed by 0.01 e in the median, and by about 0.3 e at most, in perchlorates, where our DFT code's match a calculation with all the electrons."}, "notes": ["A Bader charge is not an oxidation state: in a salt it's usually smaller, and in an alloy it also counts how the atoms share the space.", "Our own script averages the atoms' charges, and gives any maximum of the density on a bond between two like atoms of a non-metal or metalloid to those atoms.", "Electrons between the atoms, as in an electride, count as an atom's unless the density has a maximum there.", "The values leave out spin–orbit coupling."], "caution": "The crystal's structure or ground state is in some doubt; see the notes after the results.", "structure": {"cell": {"a": 8.019, "c": 13.851}, "sites": [["La", "4c", 0, 0, 0], ["La", "16l", 0.1637, 0.6637, 0.1353], ["Ir", "8h", 0.3637, 0.8637, 0], ["Cu", "4a", 0, 0, 0.25]], "relaxed_in": "r²SCAN", "starting_structure": "a guess, made by putting other elements into a known structure and scaling its cell"}, "values": {"mean_charges_e": {"La": 1.1, "Ir": -1.99, "Cu": -1.52}, "mean_basin_volumes_Å3": {"La": 26.0, "Ir": 29.9, "Cu": 32.6}}, "ground_state": {"method": "r²SCAN", "program": "our DFT code", "energy_above_hull_meV_per_atom": 63, "magnetic_order": "ferromagnetic"}, "notes_on_the_results": {"notes": ["The remaining notes are on the crystal's structure and ground state.", "DFT often gives a metal weak moments that the real one lacks, so this one's may not be real."]}, "run_times": {"this_property": ["Our DFT code, r²SCAN single point with Bader charges (16 atoms, 200 k-points, spin-polarised): 39 s on 16 vCPUs (AMD EPYC)."]}}